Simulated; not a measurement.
{"property": "segregation of a dopant, solute or vacancy to a planar fault", "host": "SiC", "host_structure": "4H", "fault": "stacking fault (4,1) on (0 0 0 1)", "guest": "Ga on a site of Si, at a charge of −1", "series": ["Guests on sites of Si at the stacking fault (4,1) on (0 0 0 1) in 4H-SiC"], "definition": "A segregation energy is that of the cell with the guest at a site, less that with it at the reference, 10.4 Å from the fault's middle. A negative one means that the fault binds the guest. The fault's numbers are Zhdanov's, counted towards the Si face. The cell has a uniform background of opposite charge, and no free carriers. The record is for this charge alone, which needn't be the stable one. The fault is polar: in r²SCAN an electron's potential energy steps by −0.068 eV across it, as the height rises towards the cation face. So a negative guest lies 0.068 eV higher anywhere below the fault, until free carriers screen the step. Its energies are shifted to count from the crystal on the other side, with the repeated cell's own field taken out. Every method takes r²SCAN's step, so they agree more than they otherwise would. The perfect crystal has two unlike sites, and the reference is the lower, which is hexagonal. Far from the fault the cubic one lies 0.057 eV higher in r²SCAN, and that much of such a site's energy isn't the fault's doing.", "method": "r²SCAN in VASP 6.6.1, with plane waves and PAW, in a fixed periodic cell of 216 sites, in which the faults lie 23 Å apart and the guest 10.7 Å from its images. The learned potential PET-MAD, which knows no charge, relaxed 24 starts, with the guest or its neighbours pushed off each site. r²SCAN relaxed every atom, from each ideal site, shaken and without symmetry. It took the PAW files C, Si and Ga_d, and our own optimiser moved the atoms. Any Bader charges are critic2's, on VASP's grid, and any moments are within the PAW spheres. The plane waves had a cutoff of 500 eV, with Gaussian smearing of 0.01 eV, and energies are taken to zero width. The k-mesh was 2×2×1, shifted off Γ. Each final structure was run with and without spin, unless it had closed shells and a gap of over 0.4 eV, and the lower state kept. HSE06 and PBEsol repeated the main sites as single points on r²SCAN's structures, at 500 and 500 eV. The structures were scaled by 1.001 for PBEsol, which brings the pure host to that functional's own volume. HSE06 began from r²SCAN's spin, at the one k-point (¼, ¼, ¼) and with a coarser grid for the orbitals, and its energies add r²SCAN's change from those to its own mesh and grid. There is no spin–orbit coupling, and no vibration or temperature. Neighbours are listed out to 2.30 Å, or to 1.22 times the nearest one's distance if that is more. The clean fault's and the perfect crystal's values are from smaller cells, with their own meshes and cutoffs. VASP's warning BRMIX is harmless where it comes from starting a charged cell with neutral atoms' densities.", "known_errors": "No segregation energy has been checked against a measurement. Wider or longer cells moved ten guests' energies by 0.003 eV (3%) on average, and at most by 0.019. A search with about three times the starts, and harder shakes, changed one of 32 cases drawn at random by over 0.01 eV: an interstitial H, by 0.08. None of those guests had a lone pair. Any checks and tests that are quoted were made in another program, our DFT code, on like cells. On 33 cases in semiconductors, the two programs' segregation energies differed on average by 0.005 eV (2%) in r²SCAN and 0.004 (2%) in HSE06, and at most by 0.04 of 1.5 eV.", "segregation_energy_on_the_site_nearest_the_fault's_middle_eV": {"r2SCAN": 0.018, "HSE06": 0.017, "PBEsol": 0.021}, "agreement": "The methods agree on the sign. They span 0.004, or 21% of their mean size.", "lowest_site_near_the_fault": {"height_ang": 2.82, "segregation_energy_eV": {"r2SCAN": -0.063, "HSE06": -0.067, "PBEsol": -0.06}}, "sites": [{"height_ang": 0.31, "segregation_energy_eV": {"r2SCAN": 0.018, "HSE06": 0.017, "PBEsol": 0.021}, "r2SCAN": {"without_the_guest": {"stacking": "cubic", "neighbours_ang": "3 C at 1.883, 1 C at 1.888"}, "neighbours_ang": "3 C at 1.993, 1 C at 2.004", "move_off_the_site_ang": 0.0, "bader_charge_e": 1.3, "gap_on_a_mesh_that_misses_the_band_edges_eV": 2.54}}, {"height_ang": -2.21, "segregation_energy_eV": {"r2SCAN": 0.085, "HSE06": 0.087, "PBEsol": 0.087}, "r2SCAN": {"without_the_guest": {"stacking": "cubic", "neighbours_ang": "3 C at 1.883, 1 C at 1.888"}, "neighbours_ang": "3 C at 1.994, 1 C at 2.002", "move_off_the_site_ang": 0.0, "bader_charge_e": 1.3, "gap_on_a_mesh_that_misses_the_band_edges_eV": 2.46}}, {"height_ang": 2.82, "segregation_energy_eV": {"r2SCAN": -0.063, "HSE06": -0.067, "PBEsol": -0.06}, "r2SCAN": {"without_the_guest": {"stacking": "hexagonal", "neighbours_ang": "3 C at 1.885, 1 C at 1.893"}, "neighbours_ang": "3 C at 1.995, 1 C at 2.006", "move_off_the_site_ang": 0.0, "bader_charge_e": 1.3, "gap_on_a_mesh_that_misses_the_band_edges_eV": 2.45}}, {"height_ang": -4.72, "segregation_energy_eV": {"r2SCAN": 0.131}, "r2SCAN": {"without_the_guest": {"stacking": "cubic", "neighbours_ang": "3 C at 1.882, 1 C at 1.888"}, "neighbours_ang": "4 C at 1.997", "move_off_the_site_ang": 0.01, "bader_charge_e": 1.3, "gap_on_a_mesh_that_misses_the_band_edges_eV": 2.31}}, {"height_ang": -9.76, "segregation_energy_eV": {"r2SCAN": 0.125}, "r2SCAN": {"without_the_guest": {"stacking": "cubic", "neighbours_ang": "3 C at 1.882, 1 C at 1.887"}, "neighbours_ang": "4 C at 1.997", "move_off_the_site_ang": 0.01, "bader_charge_e": 1.3, "gap_on_a_mesh_that_misses_the_band_edges_eV": 2.17}}, {"height_ang": 10.38, "role": "the reference", "stands_at_eV": 0.0, "r2SCAN": {"without_the_guest": {"stacking": "hexagonal", "neighbours_ang": "3 C at 1.885, 1 C at 1.893"}, "neighbours_ang": "3 C at 1.995, 1 C at 2.005", "move_off_the_site_ang": 0.0, "bader_charge_e": 1.3, "gap_on_a_mesh_that_misses_the_band_edges_eV": 2.17}}], "clean_fault_r2SCAN": {"energy_mJ_per_m2": 15.2, "expansion_along_the_normal_ang": -0.001, "volume_for_each_site_ang3": 10.31}, "perfect_crystal_r2SCAN": {"space_group": "P6_3mc (186)", "unstrained_cell_to_which_the_indices_refer": {"a_ang": 3.076, "b_ang": 3.076, "c_ang": 10.071, "alpha": 90.0, "beta": 90.0, "gamma": 120.0}, "bulk_modulus_at_fixed_shape_and_sites_GPa": 228, "unstrained_gap_on_its_own_denser_mesh_eV": 2.61}, "structures_r2SCAN": {"about": "The atoms are those nearest the guest, in Å from it, with z along the fault's normal.", "cell_ang": [[9.228, -5.328, 0.0], [0.0, 10.655, 0.0], [0.0, 0.0, 22.658]], "at_a_height_of_0.31_ang": ["Ga 0.000 0.000 0.000", "C -1.628 -0.940 -0.662", "C 0.000 1.880 -0.662", "C 1.628 -0.940 -0.662", "C 0.000 0.000 2.004", "Si 3.079 -0.014 -0.009", "Si -1.551 -0.896 -2.505", "Si 0.000 1.791 -2.505", "Si 1.527 2.674 -0.009", "Si 1.551 -0.896 -2.505", "Si -1.552 -2.660 -0.009", "Si 1.552 -2.660 -0.009", "Si -3.080 -0.014 -0.009", "Si -1.528 2.674 -0.009", "Si 1.530 0.883 2.530", "Si 0.000 -1.767 2.530", "Si -1.530 0.883 2.530"], "at_the_reference": ["Ga 0.000 0.000 0.000", "C -1.628 -0.940 -0.669", "C 1.628 -0.940 -0.669", "C 0.000 1.879 -0.669", "C 0.000 0.000 2.005", "Si 1.526 2.675 -0.012", "Si 3.079 -0.016 -0.012", "Si -1.554 -2.659 -0.012", "Si 1.553 -2.659 -0.012", "Si -3.080 -0.016 -0.012", "Si -1.526 2.675 -0.012", "Si -1.530 -0.883 2.526", "Si 1.530 -0.883 2.526", "Si 0.000 1.767 2.526", "Si -1.551 -0.895 -2.511", "Si 1.551 -0.895 -2.511", "Si 0.000 1.791 -2.511"]}, "run_times": ["r²SCAN relaxation of the perfect crystal, in VASP (8 atoms): 614 s on 16 vCPUs (AMD EPYC).", "r²SCAN relaxation of a fault, with single points of it and of the perfect crystal, in VASP, 2 runs (18 to 42 atoms): 239 to 619 s each on 32 vCPUs (AMD EPYC, Intel Xeon).", "a search of a guest's sites and forms on the learned potential PET-MAD (216 atoms): 112 s on 16 vCPUs (AMD EPYC).", "r²SCAN runs of the wide cell without a guest, in VASP, 2 runs (216 atoms): 629 to 3,154 s each on 32 vCPUs (AMD EPYC).", "r²SCAN relaxation and single point of a guest at one site, in VASP, 6 runs (216 atoms): 3,850 to 4,762 s each on 32 vCPUs (AMD EPYC).", "HSE06 single points on r²SCAN's structures, in VASP, 4 runs (216 atoms): 1,066 to 1,618 s each on 32 vCPUs (AMD EPYC).", "PBEsol search for the perfect crystal's volume, in VASP (8 atoms): 41 s on 16 vCPUs (AMD EPYC).", "PBEsol single points on r²SCAN's structures, in VASP, 4 runs (216 atoms): 213 to 304 s each on 32 vCPUs (AMD EPYC, Intel Xeon)."]}